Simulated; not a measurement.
{"material": "P-4m2 Si₃Ge(210) [diamond structure (310)] on Pnnm FeSe₂(101)", "family": "junctions of semiconductors and insulators", "design": {"substrate": "FeSe2", "film": "Si3Ge", "fit": 1}, "method": "One abrupt interface between two stoichiometric slabs in vacuum, at 0 K, with the film strained to the substrate. Indices are on the axes of each space group's standard setting. Each crystal was relaxed beforehand in r²SCAN+rVV10 in VASP. The learned potential PET-MAD ranked its faces and endings, and with D3 chose the arrangement, and but for magnetic metals and some other magnets set the film's thinning and inner displacements and each slab's far face, which DFT holds as they are. r²SCAN+rVV10 in our DFT code (PAW, 480 eV, dipole correction) relaxed up to 6 Å on each side of the interface, and the same atoms of each slab alone, for up to three pairs of endings. The values are those of the pair with the highest work of separation less the cost of its two cuts, which is the potential's less what the bare slabs gain in DFT. Band edges are those of the unstrained bulk crystals in HSE06, plus any spin–orbit shift, lined up by the atoms' potentials in each slab's middle, and followed to the interface along any field there. The spin–orbit shifts of FeSe₂ and Si₃Ge are from r²SCAN in VASP.", "check_against_measurements": {"summary": "The valence offsets were compared with published measurements on 103 pairs, whatever face was measured, and the conduction offsets on 40, many of them derived from measured gaps. They were 0.91 and 0.93 eV off (root mean square). Half of the valence offsets were within 0.38 eV, but 19 missed by over 1 eV, and the worst by 3.9 eV. Sorted afterwards, those with a face that is said to be made neutral by a partly filled plane, or with a warning of a field, did no better than predicting no change, and those with a gap of over 6 eV were about 1.2 eV off. The work and the dipole are unchecked. About a fifth of the library was added after this comparison: most of its magnets, ordered alloys and semimetals, every crystal of over 24 atoms, and those with Pr, Nd or a noble gas.", "properties": {"valence offset": {"bar": "missed, with a mean error in a change of 0.92 eV, against a bar of 0.35 and 1.76 for predicting no change", "least_change_taken_as_resolved": "0.95 eV"}, "conduction offset": {"bar": "missed, with a mean error in a change of 0.70 eV, against a bar of 0.35 and 1.42 for predicting no change", "least_change_taken_as_resolved": "0.95 eV"}}}, "warnings": ["Under this face, Si₃Ge's ordered cell has planes with unlike shares of Si and Ge, where a random alloy's are alike. So its bare levels and the values belong to this ordering and ending, and needn't be the alloy's.", "Si₃Ge is a small ordered cell, which stands for a crystal whose mixed atoms are usually disordered. Its gap and band edges may differ from a random one's by a few tenths of an eV.", "Nothing tests how far the two crystals would react in time, or whether this interface could be grown. Other faces, endings or oxygen contents can give very different values."], "caution": "Some of these results are doubtful; see the notes after them.", "substrate": {"formula": "FeSe2", "space_group": "Pnnm", "lattice_lengths_A": [4.77, 5.745, 3.572], "face": "(101)", "cells_in_the_ending": 1, "outer_planes_before_relaxing": "Se₂, Fe₂ at 0.6 Å, Se₂ at 1.2 Å, Se₂ at 2.9 Å", "on_the_relaxed_bare_face": "each element's outermost atom lies at a depth of 0.0 Å for Se and 0.7 Å for Fe", "hse06_gap_eV": 1.55, "r2scan_rvv10_gap_without_spin_orbit_coupling_eV": 0.79, "spin_orbit_coupling_included": true, "bare_ionisation_energy_eV": 5.48, "bare_electron_affinity_eV": 3.92}, "film": {"formula": "Si3Ge", "space_group": "P-4m2", "lattice_lengths_A": [3.868, 3.868, 5.496], "face": "(210)", "cells_in_the_ending": 1, "outer_planes_before_relaxing": "Si, SiGe at 0.9 Å, Si₂ at 1.7 Å, SiGe at 2.6 Å (the cut goes through a plane of Si₂, and leaves it partly filled, with Si)", "on_the_relaxed_bare_face": "each element's outermost atom lies at a depth of 0.0 Å for Si and 0.3 Å for Ge", "note": "The lattice lengths are the unstrained crystal's, and the bare levels the strained film's.", "hse06_gap_eV": 0.82, "r2scan_rvv10_gap_without_spin_orbit_coupling_eV": 0.47, "spin_orbit_coupling_included": true, "bare_ionisation_energy_eV": 5.29, "bare_electron_affinity_eV": 4.47}, "fit": "2 cells of Si₃Ge(210) on 3 of FeSe₂(101), with [001] along [010], in 102.7 Å² and 260 atoms; the film is strained by +4.5% and +3.4% in the plane and −2.8% along its normal", "values": {"valence_offset_eV": 0.19, "conduction_offset_eV": -0.54, "work_of_separation_J_per_m2": 1.28, "shortest_distance_across_A": 2.29, "interface_dipole_eV": 0.0, "alignment": "straddling (type I), with the lower conduction edge in Si₃Ge and the higher valence edge in Si₃Ge"}, "standard_errors": {}, "definitions": {"valence_offset_eV": "The film's valence edge less the substrate's.", "conduction_offset_eV": "The film's conduction edge less the substrate's.", "work_of_separation_J_per_m2": "The energy to part the interface into two relaxed slabs, with the film still strained.", "shortest_distance_across_A": "The shortest distance between an atom of the substrate and one of the film.", "interface_dipole_eV": "How far joining raises the film's levels against the substrate's, from where a common vacuum level puts them."}, "search": ["the learned potential PET-MAD, with D3's dispersion, relaxed 32 placings, and has a work of separation of 1.25 J/m² for this one", "FeSe₂ ends, before relaxing and in one cell of its face, in Se₂, Fe₂ at 0.6 Å, Se₂ at 1.2 Å, Se₂ at 2.9 Å", "Si₃Ge ends, before relaxing and in one cell of its face, in Si, SiGe at 0.9 Å, Si₂ at 1.7 Å, SiGe at 2.6 Å (the cut goes through a plane of Si₂, and leaves it partly filled, with Si)", "Si₃Ge's indices are on its ordered cell's axes, and its (210) is the (310) face of its parent diamond structure", "the far face of Si₃Ge, away from the interface, is capped with hydrogen, which the count of atoms includes"], "other_endings": [], "bonding": "shortest distance across 2.29 Å (Si–Fe, the film's atom first); contacts within 1.17 times their covalent radii and 0.7 Å of both atoms' shortest: Si–Fe 3.9 per nm² at 2.29–2.49 Å, Si–Se 4.9 per nm² at 2.31–2.67 Å, Ge–Fe 1.9 per nm² at 2.45–2.62 Å, Ge–Se 1.0 per nm² at 2.72 Å", "structure": {"cell_A": [[5.745, 0.0, 0.0], [0.0, 17.878, 0.0], [0.0, 0.0, 60.48]], "symbols": "Se Se Fe Fe Se Se Se Se Fe Fe Se Se Se Se Fe Fe Se Se Se Se Fe Fe Se Se Se Se Fe Fe Se Se Se Se Fe Fe Se Se Se Se Fe Fe Se Se Se Se Fe Fe Se Se Se Se Fe Fe Se Se Se Se Fe Fe Se Se Se Se Fe Fe Se Se Se Se Fe Fe Se Se Se Se Fe Fe Se Se Se Se Fe Fe Se Se Se Se Fe Fe Se Se Se Se Fe Fe Se Se Se Se Fe Fe Se Se Se Se Fe Fe Se Se Se Se Fe Fe Se Se Se Se Fe Fe Se Se Se Se Fe Fe Se Se Se Se Fe Fe Se Se Se Se Fe Fe Se Se Se Se Fe Fe Se Se Si Ge Si Si Si Ge Si Si Si Ge Si Si Si Ge Si Si Si Ge Si Si Si Ge Si Si Si Ge Si Si Si Ge Si Si Si Ge Si Si Si Ge Si Si Si Ge Si Si Si Ge Si Si Si Ge Si Si H H H H H H Si Ge Si Si Si Ge Si Si Si Ge Si Si Si Ge Si Si Si Ge Si Si Si Ge Si Si Si Ge Si Si Si Ge Si Si Si Ge Si Si Si Ge Si Si Si Ge Si Si Si Ge Si Si Si Ge Si Si H H H H H H", "substrate_atoms": 144, "positions_from_the_learned_potential_A": [[2.11, 2.13, 7.81], [0.75, 5.12, 7.81], [0.08, 2.99, 8.53], [2.79, 0.01, 8.54], [3.63, 3.77, 8.91], [4.98, 0.79, 8.91], [2.11, 0.09, 10.66], [0.76, 3.07, 10.66], [0.0, 0.93, 11.22], [2.87, 3.91, 11.22], [3.63, 1.74, 11.83], [4.99, 4.72, 11.83], [2.12, 3.93, 13.47], [0.75, 0.95, 13.47], [0.0, 4.74, 14.08], [2.87, 1.76, 14.08], [3.62, 5.56, 14.69], [4.99, 2.58, 14.69], [2.12, 1.79, 16.33], [0.75, 4.77, 16.33], [0.0, 2.6, 16.94], [2.87, 5.58, 16.94], [3.62, 3.42, 17.55], [4.99, 0.44, 17.55], [2.12, 5.61, 19.19], [0.75, 2.63, 19.19], [0.0, 0.46, 19.8], [2.87, 3.44, 19.8], [3.62, 1.28, 20.41], [4.99, 4.26, 20.41], [2.12, 3.47, 22.05], [0.75, 0.49, 22.05], [0.0, 4.28, 22.66], [2.87, 1.3, 22.66], [3.62, 5.1, 23.27], [4.99, 2.12, 23.27], [2.13, 1.33, 24.9], [0.77, 4.29, 24.88], [0.02, 2.12, 25.51], [2.9, 5.11, 25.47], [3.65, 2.93, 26.1], [5.02, 5.91, 26.03], [2.17, 5.11, 27.7], [0.81, 2.15, 27.83], [5.69, 0.02, 28.53], [2.95, 2.99, 28.35], [3.6, 0.88, 29.09], [5.06, 3.76, 28.87], [2.11, 8.09, 7.81], [0.75, 11.07, 7.81], [0.08, 8.95, 8.53], [2.79, 5.97, 8.54], [3.63, 9.73, 8.91], [4.98, 6.75, 8.91], [2.11, 6.05, 10.66], [0.76, 9.03, 10.66], [0.0, 6.89, 11.22], [2.87, 9.87, 11.22], [3.63, 7.7, 11.83], [4.99, 10.68, 11.83], [2.12, 9.89, 13.47], [0.75, 6.91, 13.47], [0.0, 10.7, 14.08], [2.87, 7.72, 14.08], [3.62, 11.52, 14.69], [4.99, 8.54, 14.69], [2.12, 7.75, 16.33], [0.75, 10.73, 16.33], [0.0, 8.56, 16.94], [2.87, 11.54, 16.94], [3.62, 9.38, 17.55], [4.99, 6.4, 17.55], [2.12, 11.57, 19.19], [0.75, 8.59, 19.19], [0.0, 6.42, 19.8], [2.87, 9.4, 19.8], [3.62, 7.24, 20.41], [4.99, 10.22, 20.41], [2.12, 9.43, 22.05], [0.75, 6.45, 22.05], [0.0, 10.24, 22.66], [2.87, 7.26, 22.66], [3.62, 11.06, 23.27], [4.99, 8.08, 23.27], [2.14, 7.3, 24.93], [0.74, 10.26, 24.94], [0.02, 8.09, 25.53], [2.85, 11.08, 25.58], [3.64, 8.93, 26.24], [4.98, 11.88, 26.18], [2.02, 11.13, 27.87], [0.77, 8.11, 27.81], [0.08, 5.88, 28.2], [2.85, 8.78, 28.48], [3.76, 6.72, 28.83], [4.81, 10.2, 29.81], [2.11, 14.05, 7.81], [0.75, 17.03, 7.81], [0.08, 14.91, 8.53], [2.79, 11.93, 8.54], [3.63, 15.69, 8.91], [4.98, 12.71, 8.91], [2.11, 12.01, 10.66], [0.76, 14.99, 10.66], [0.0, 12.84, 11.22], [2.87, 15.83, 11.22], [3.63, 13.66, 11.83], [4.99, 16.64, 11.83], [2.12, 15.85, 13.47], [0.75, 12.87, 13.47], [0.0, 16.66, 14.08], [2.87, 13.68, 14.08], [3.62, 17.48, 14.69], [4.99, 14.5, 14.69], [2.12, 13.71, 16.33], [0.75, 16.69, 16.33], [0.0, 14.52, 16.94], [2.87, 17.5, 16.94], [3.62, 15.34, 17.55], [4.99, 12.36, 17.55], [2.12, 17.53, 19.19], [0.75, 14.55, 19.19], [0.0, 12.38, 19.8], [2.87, 15.36, 19.8], [3.62, 13.2, 20.41], [4.99, 16.18, 20.41], [2.12, 15.38, 22.05], [0.75, 12.41, 22.05], [0.0, 16.2, 22.66], [2.87, 13.22, 22.66], [3.62, 17.01, 23.27], [4.99, 14.04, 23.27], [2.11, 13.24, 24.9], [0.74, 16.25, 24.9], [5.73, 14.07, 25.47], [2.87, 17.06, 25.51], [3.6, 14.9, 26.08], [4.99, 17.86, 26.18], [2.11, 17.18, 27.81], [0.75, 14.2, 27.61], [5.73, 12.23, 28.51], [2.83, 15.03, 28.33], [3.53, 12.9, 28.87], [4.91, 15.77, 28.94], [4.92, 2.58, 51.67], [1.87, 5.41, 50.86], [3.29, 1.08, 50.82], [4.57, 17.18, 49.95], [0.37, 3.73, 49.99], [1.8, 1.96, 49.16], [3.28, 6.39, 49.18], [4.68, 4.63, 48.33], [0.36, 0.17, 48.34], [1.8, 7.32, 47.5], [3.29, 2.85, 47.48], [4.69, 1.08, 46.65], [0.35, 5.55, 46.65], [1.8, 3.78, 45.81], [3.28, 17.19, 45.81], [4.67, 6.46, 44.97], [0.36, 2.0, 44.97], [1.8, 0.21, 44.13], [3.28, 4.68, 44.13], [4.67, 2.89, 43.29], [0.36, 7.36, 43.29], [1.8, 5.57, 42.45], [3.28, 1.1, 42.45], [4.67, 17.19, 41.61], [0.36, 3.78, 41.61], [1.8, 2.0, 40.77], [3.28, 6.46, 40.77], [4.67, 4.68, 39.93], [0.36, 0.21, 39.93], [1.8, 7.36, 39.09], [3.28, 2.89, 39.09], [4.67, 1.1, 38.25], [0.36, 5.57, 38.25], [1.8, 3.78, 37.4], [3.28, 17.19, 37.41], [4.67, 6.46, 36.56], [0.36, 2.0, 36.57], [1.8, 0.21, 35.72], [3.28, 4.68, 35.72], [4.62, 2.85, 34.89], [0.36, 7.36, 34.89], [1.76, 5.56, 34.02], [3.25, 1.12, 33.86], [4.78, 17.26, 32.92], [0.24, 3.72, 33.17], [1.72, 2.01, 32.08], [3.27, 6.67, 32.45], [4.56, 4.87, 31.62], [0.61, 17.85, 30.9], [1.91, 7.68, 30.7], [2.55, 3.77, 30.54], [0.78, 5.52, 30.39], [0.16, 1.74, 52.4], [4.33, 3.51, 52.67], [1.09, 6.5, 51.57], [2.73, 4.74, 51.93], [2.5, 0.55, 51.97], [5.36, 16.71, 51.12], [4.92, 11.52, 51.67], [1.87, 14.35, 50.86], [3.29, 10.02, 50.82], [4.57, 8.25, 49.95], [0.37, 12.67, 49.99], [1.8, 10.9, 49.16], [3.28, 15.33, 49.18], [4.68, 13.57, 48.33], [0.36, 9.1, 48.34], [1.8, 16.26, 47.5], [3.29, 11.79, 47.48], [4.69, 10.02, 46.65], [0.35, 14.49, 46.65], [1.8, 12.72, 45.81], [3.28, 8.25, 45.81], [4.67, 15.4, 44.97], [0.36, 10.93, 44.97], [1.8, 9.15, 44.13], [3.28, 13.62, 44.13], [4.67, 11.83, 43.29], [0.36, 16.3, 43.29], [1.8, 14.51, 42.45], [3.28, 10.04, 42.45], [4.67, 8.25, 41.61], [0.36, 12.72, 41.61], [1.8, 10.94, 40.77], [3.28, 15.4, 40.77], [4.67, 13.62, 39.93], [0.36, 9.15, 39.93], [1.8, 16.3, 39.09], [3.28, 11.83, 39.09], [4.67, 10.04, 38.25], [0.36, 14.51, 38.25], [1.8, 12.72, 37.4], [3.28, 8.25, 37.41], [4.67, 15.4, 36.56], [0.36, 10.93, 36.57], [1.8, 9.15, 35.72], [3.28, 13.62, 35.72], [4.68, 11.85, 34.95], [0.3, 16.38, 34.83], [1.82, 14.61, 34.12], [3.29, 10.11, 34.08], [4.67, 8.37, 33.3], [0.47, 12.75, 33.42], [1.74, 10.97, 32.4], [3.37, 15.39, 32.46], [4.65, 13.53, 31.95], [0.32, 9.22, 31.59], [1.99, 15.7, 30.58], [3.44, 11.82, 30.97], [0.33, 13.93, 30.19], [0.16, 10.68, 52.4], [4.33, 12.45, 52.67], [1.09, 15.44, 51.57], [2.73, 13.68, 51.93], [2.5, 9.49, 51.97], [5.36, 7.77, 51.12]], "relaxed_positions_A": [[2.11, 2.13, 7.81], [0.75, 5.12, 7.81], [0.08, 2.99, 8.53], [2.79, 0.01, 8.54], [3.63, 3.77, 8.91], [4.98, 0.79, 8.91], [2.11, 0.09, 10.66], [0.76, 3.07, 10.66], [0.0, 0.93, 11.22], [2.87, 3.91, 11.22], [3.63, 1.74, 11.83], [4.99, 4.72, 11.83], [2.12, 3.93, 13.47], [0.75, 0.95, 13.47], [0.0, 4.74, 14.08], [2.87, 1.76, 14.08], [3.62, 5.56, 14.69], [4.99, 2.58, 14.69], [2.12, 1.79, 16.33], [0.75, 4.77, 16.33], [0.0, 2.6, 16.94], [2.87, 5.58, 16.94], [3.62, 3.42, 17.55], [4.99, 0.44, 17.55], [2.12, 5.61, 19.19], [0.75, 2.63, 19.19], [0.0, 0.46, 19.8], [2.87, 3.44, 19.8], [3.62, 1.28, 20.41], [4.99, 4.26, 20.41], [2.12, 3.47, 22.05], [0.75, 0.49, 22.05], [0.0, 4.28, 22.66], [2.87, 1.3, 22.66], [3.62, 5.1, 23.27], [4.99, 2.12, 23.27], [2.13, 1.33, 24.89], [0.78, 4.3, 24.92], [0.04, 2.13, 25.52], [2.91, 5.13, 25.52], [3.65, 2.94, 26.1], [5.05, 5.97, 26.14], [2.21, 5.16, 27.74], [0.84, 2.1, 27.81], [5.68, 0.01, 28.53], [2.94, 3.0, 28.4], [3.6, 0.82, 29.15], [5.05, 3.82, 28.72], [2.11, 8.09, 7.81], [0.75, 11.07, 7.81], [0.08, 8.95, 8.53], [2.79, 5.97, 8.54], [3.63, 9.73, 8.91], [4.98, 6.75, 8.91], [2.11, 6.05, 10.66], [0.76, 9.03, 10.66], [0.0, 6.89, 11.22], [2.87, 9.87, 11.22], [3.63, 7.7, 11.83], [4.99, 10.68, 11.83], [2.12, 9.89, 13.47], [0.75, 6.91, 13.47], [0.0, 10.7, 14.08], [2.87, 7.72, 14.08], [3.62, 11.52, 14.69], [4.99, 8.54, 14.69], [2.12, 7.75, 16.33], [0.75, 10.73, 16.33], [0.0, 8.56, 16.94], [2.87, 11.54, 16.94], [3.62, 9.38, 17.55], [4.99, 6.4, 17.55], [2.12, 11.57, 19.19], [0.75, 8.59, 19.19], [0.0, 6.42, 19.8], [2.87, 9.4, 19.8], [3.62, 7.24, 20.41], [4.99, 10.22, 20.41], [2.12, 9.43, 22.05], [0.75, 6.45, 22.05], [0.0, 10.24, 22.66], [2.87, 7.26, 22.66], [3.62, 11.06, 23.27], [4.99, 8.08, 23.27], [2.14, 7.3, 24.92], [0.74, 10.27, 24.9], [0.01, 8.11, 25.52], [2.84, 11.1, 25.52], [3.66, 8.98, 26.15], [4.97, 11.91, 26.14], [2.01, 11.18, 27.78], [0.79, 8.26, 27.81], [0.17, 6.02, 28.43], [2.94, 9.02, 28.3], [3.7, 6.96, 28.92], [4.72, 10.15, 29.63], [2.11, 14.05, 7.81], [0.75, 17.03, 7.81], [0.08, 14.91, 8.53], [2.79, 11.93, 8.54], [3.63, 15.69, 8.91], [4.98, 12.71, 8.91], [2.11, 12.01, 10.66], [0.76, 14.99, 10.66], [0.0, 12.84, 11.22], [2.87, 15.83, 11.22], [3.63, 13.66, 11.83], [4.99, 16.64, 11.83], [2.12, 15.85, 13.47], [0.75, 12.87, 13.47], [0.0, 16.66, 14.08], [2.87, 13.68, 14.08], [3.62, 17.48, 14.69], [4.99, 14.5, 14.69], [2.12, 13.71, 16.33], [0.75, 16.69, 16.33], [0.0, 14.52, 16.94], [2.87, 17.5, 16.94], [3.62, 15.34, 17.55], [4.99, 12.36, 17.55], [2.12, 17.53, 19.19], [0.75, 14.55, 19.19], [0.0, 12.38, 19.8], [2.87, 15.36, 19.8], [3.62, 13.2, 20.41], [4.99, 16.18, 20.41], [2.12, 15.38, 22.05], [0.75, 12.41, 22.05], [0.0, 16.2, 22.66], [2.87, 13.22, 22.66], [3.62, 17.01, 23.27], [4.99, 14.04, 23.27], [2.1, 13.26, 24.88], [0.74, 16.26, 24.9], [5.72, 14.08, 25.47], [2.86, 17.07, 25.51], [3.59, 14.9, 26.08], [4.98, 17.86, 26.18], [2.1, 17.16, 27.79], [0.71, 14.23, 27.61], [5.7, 12.21, 28.45], [2.79, 15.02, 28.32], [3.51, 12.88, 28.83], [4.87, 15.72, 28.96], [4.75, 2.24, 51.64], [1.71, 5.06, 50.84], [3.13, 0.73, 50.79], [4.41, 16.84, 49.92], [0.21, 3.38, 49.97], [1.63, 1.61, 49.14], [3.12, 6.04, 49.15], [4.51, 4.28, 48.31], [0.19, -0.18, 48.31], [1.63, 6.97, 47.48], [3.13, 2.5, 47.46], [4.52, 0.73, 46.62], [0.18, 5.2, 46.63], [1.64, 3.43, 45.79], [3.12, 16.84, 45.79], [4.51, 6.11, 44.95], [0.2, 1.65, 44.95], [1.64, -0.14, 44.11], [3.12, 4.33, 44.11], [4.51, 2.54, 43.27], [0.2, 7.01, 43.27], [1.64, 5.22, 42.42], [3.12, 0.75, 42.43], [4.51, 16.84, 41.58], [0.2, 3.43, 41.59], [1.64, 1.65, 40.74], [3.12, 6.11, 40.74], [4.51, 4.33, 39.9], [0.2, -0.14, 39.9], [1.64, 7.01, 39.06], [3.12, 2.54, 39.06], [4.51, 0.75, 38.22], [0.2, 5.22, 38.22], [1.64, 3.43, 37.38], [3.12, 16.84, 37.38], [4.51, 6.11, 36.54], [0.2, 1.65, 36.54], [1.64, -0.14, 35.7], [3.12, 4.33, 35.7], [4.44, 2.48, 34.91], [0.15, 7.04, 34.82], [1.54, 5.2, 34.03], [3.11, 0.75, 33.87], [4.66, 16.96, 32.91], [0.08, 3.33, 33.25], [1.55, 1.61, 32.15], [2.99, 6.26, 32.39], [4.25, 4.39, 31.78], [0.47, 17.59, 30.92], [1.48, 6.97, 30.49], [2.44, 3.27, 30.61], [0.45, 4.69, 30.52], [-0.0, 1.39, 52.38], [4.16, 3.16, 52.65], [0.92, 6.15, 51.55], [2.57, 4.39, 51.91], [2.34, 0.2, 51.94], [5.19, 16.36, 51.1], [4.75, 11.17, 51.64], [1.71, 14.0, 50.84], [3.13, 9.67, 50.79], [4.41, 7.9, 49.92], [0.21, 12.32, 49.97], [1.63, 10.55, 49.14], [3.12, 14.98, 49.15], [4.51, 13.22, 48.31], [0.19, 8.75, 48.31], [1.63, 15.91, 47.48], [3.13, 11.44, 47.46], [4.52, 9.67, 46.62], [0.18, 14.14, 46.63], [1.64, 12.37, 45.79], [3.12, 7.9, 45.79], [4.51, 15.05, 44.95], [0.2, 10.58, 44.95], [1.64, 8.8, 44.11], [3.12, 13.27, 44.11], [4.51, 11.48, 43.27], [0.2, 15.95, 43.27], [1.64, 14.16, 42.42], [3.12, 9.69, 42.43], [4.51, 7.9, 41.58], [0.2, 12.37, 41.59], [1.64, 10.59, 40.74], [3.12, 15.05, 40.74], [4.51, 13.27, 39.9], [0.2, 8.8, 39.9], [1.64, 15.95, 39.06], [3.12, 11.48, 39.06], [4.51, 9.69, 38.22], [0.2, 14.16, 38.22], [1.64, 12.37, 37.38], [3.12, 7.9, 37.38], [4.51, 15.05, 36.54], [0.2, 10.58, 36.54], [1.64, 8.8, 35.7], [3.12, 13.27, 35.7], [4.52, 11.49, 34.9], [0.14, 16.03, 34.8], [1.68, 14.28, 34.1], [3.13, 9.75, 34.0], [4.47, 8.0, 33.11], [0.33, 12.4, 33.38], [1.62, 10.64, 32.29], [3.22, 15.12, 32.46], [4.55, 13.31, 31.94], [0.19, 8.9, 31.37], [1.9, 15.5, 30.55], [3.29, 11.67, 30.9], [0.3, 13.69, 30.24], [-0.0, 10.33, 52.38], [4.16, 12.1, 52.65], [0.92, 15.09, 51.55], [2.57, 13.33, 51.91], [2.34, 9.14, 51.94], [5.19, 7.42, 51.1]], "largest_force_eV_per_A": 0.044}, "notes_on_the_results": {"warnings": ["Alone, the slab of Si₃Ge has states deep in its gap, as a face that isn't fully reconstructed does. Its bare levels, the dipole and the work may therefore be far from a real surface's, and so may the line-up where the crystals hardly bond.", "Alone, the slab of Si₃Ge has rearranged, moving an atom of Si by 1.2 Å. Its bare levels are that slab's, and the work is measured against it.", "The comparison with measurements had no search of the whole zone, and took every spin–orbit shift from r²SCAN, so it doesn't test how the edges of FeSe₂ are found here."]}, "run_times": ["structure search with the learned potential PET-MAD and D3 (260 atoms): 429 s on 16 vCPUs (AMD EPYC).", "r²SCAN+rVV10 potentials and edges of a bulk crystal in our DFT code, 2 runs (4 to 6 atoms): 4 to 6 s each on 16 vCPUs (AMD EPYC).", "HSE06 band edges of a bulk crystal in our DFT code, 2 runs (4 to 6 atoms): 7 to 12 s each on 16 vCPUs (AMD EPYC).", "r²SCAN+rVV10 relaxation of a slab in our DFT code, 3 runs (116 to 260 atoms): 512 to 4,174 s each on 16 vCPUs (Intel Xeon).", "r²SCAN+rVV10 single point of a slab in our DFT code, 3 runs (116 to 260 atoms): 91 to 672 s each on 16 vCPUs (Intel Xeon).", "HSE06 band edges of FeSe₂, at listed points and over the zone, in our DFT code (6 atoms): 11 s on 16 vCPUs (AMD EPYC).", "HSE06 band edges of Si₃Ge, at listed points and over the zone, in our DFT code (4 atoms): 11 s on 16 vCPUs (AMD EPYC)."]}